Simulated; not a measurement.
{"formula": "AlB12C2", "space_group": "Cm", "property": "band gap", "method": {"name": "HSE06, without phonons or spin–orbit coupling", "program": "dft", "known_error": "We have no test on such magnets, and in our tests on 44 magnetic insulators of 3d metals HSE06 missed the measured gap by 0.7 eV on average."}, "notes": ["Whether the gap is direct is judged in the zone of the magnetic cell, which is twice as large as the crystal's primitive cell and folds its bands.", "The remaining notes are on the crystal's structure and ground state.", "r²SCAN can choose the wrong magnetic order, or give one to a crystal that really has none."], "structure": {"cell": {"a": 9.069, "b": 5.619, "c": 5.238, "beta": 120.59}, "sites": [["Al", "2a", 0, 0, 0], ["B", "2a", 0.2217, 0, 0.9607], ["B", "2a", 0.4064, 0, 0.6266], ["B", "2a", 0.4152, 0, 0.9626], ["B", "2a", 0.6026, 0, 0.6141], ["B", "4b", 0.0729, 0.3374, 0.2889], ["B", "4b", 0.2487, 0.1628, 0.3082], ["B", "4b", 0.3444, 0.2561, 0.0981], ["B", "4b", 0.47, 0.2593, 0.4977], ["C", "2a", 0.0351, 0, 0.6713], ["C", "2a", 0.7712, 0, 0.9207]], "relaxed_in": "r²SCAN", "starting_structure": "a guess, made by putting other elements into another crystal's structure, and relaxing or resizing it with learned potentials"}, "values": {"band_gap_eV": 0.78, "gap_type": "indirect", "least_direct_gap_eV": 1.07, "sizes_of_the_largest_moments_within_atomic_spheres_μB": {"C": 0.22}}, "ground_state": {"method": "r²SCAN", "program": "dft", "energy_above_hull_meV_per_atom": 0, "band_gap_eV": 0.33, "magnetic_order": "antiferromagnetic"}, "run_times": {"this_property": ["HSE06 single point with band energies (30 atoms, 30 k-points, bands at 9 k-points, spin-polarised): 56 s on 16 vCPUs (AMD EPYC)."]}}